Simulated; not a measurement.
{"material": "P4/nmm BiOF(001) on F-43m SiGe(110)", "family": "junctions of semiconductors and insulators", "design": {"substrate": "SiGe", "film": "BiOF", "fit": 1}, "method": "One abrupt interface between two stoichiometric slabs in vacuum, at 0 K, with the film strained to the substrate. Indices are on the axes of each space group's standard setting. Each crystal was relaxed beforehand in r²SCAN+rVV10 in VASP. The learned potential PET-MAD ranked its faces and endings, and with D3 chose the arrangement, and but for magnetic metals and some other magnets set the film's thinning and inner displacements and each slab's far face, which DFT holds as they are. r²SCAN+rVV10 in our DFT code (PAW, 480 eV, dipole correction) relaxed up to 6 Å on each side of the interface, and the same atoms of each slab alone, for up to three pairs of endings. The values are those of the pair with the highest work of separation less the cost of its two cuts, which is the potential's less what the bare slabs gain in DFT. Band edges are those of the unstrained bulk crystals in HSE06, plus any spin–orbit shift, lined up by the atoms' potentials in each slab's middle, and followed to the interface along any field there. The spin–orbit shifts of BiOF are HSE06's own, on that build. They're how far the whole zone's edges move, against the mean potential, when the coupling is turned on. The spin–orbit shifts of SiGe are from r²SCAN in VASP. A bare slab's levels follow its field only until a band edge reaches the Fermi level, but the dipole follows it all the way, as the joined cell's levels do.", "check_against_measurements": {"summary": "The valence offsets were compared with published measurements on 103 pairs, whatever face was measured, and the conduction offsets on 40, many of them derived from measured gaps. They were 0.91 and 0.93 eV off (root mean square). Half of the valence offsets were within 0.38 eV, but 19 missed by over 1 eV, and the worst by 3.9 eV. Sorted afterwards, those with a face that is said to be made neutral by a partly filled plane, or with a warning of a field, did no better than predicting no change, and those with a gap of over 6 eV were about 1.2 eV off. The work and the dipole are unchecked. About a fifth of the library was added after this comparison: most of its magnets, ordered alloys and semimetals, every crystal of over 24 atoms, and those with Pr, Nd or a noble gas.", "properties": {"valence offset": {"bar": "missed, with a mean error in a change of 0.92 eV, against a bar of 0.35 and 1.76 for predicting no change", "least_change_taken_as_resolved": "0.95 eV"}, "conduction offset": {"bar": "missed, with a mean error in a change of 0.70 eV, against a bar of 0.35 and 1.42 for predicting no change", "least_change_taken_as_resolved": "0.95 eV"}}}, "known_limit": "Our DFT code often warns that a k-mesh, which is shifted off Γ, lacks the crystal's symmetry. For 107 bulk crystals with that warning, the HSE06 gaps were within 0.1 eV of VASP's. Its effect on the slabs is untested.", "warnings": ["Nothing tests how far the two crystals would react in time, or whether this interface could be grown. Other faces, endings or oxygen contents can give very different values."], "caution": "Some of these results are doubtful; see the notes after them.", "substrate": {"formula": "SiGe", "space_group": "F-43m", "lattice_lengths_A": [5.53, 5.53, 5.53], "face": "(110)", "cells_in_the_ending": 1, "outer_planes_before_relaxing": "SiGe, SiGe at 2.0 Å", "on_the_relaxed_bare_face": "each element's outermost atom lies at a depth of 0.0 Å for Ge and 0.8 Å for Si", "hse06_gap_eV": 1.01, "r2scan_rvv10_gap_without_spin_orbit_coupling_eV": 0.72, "spin_orbit_coupling_included": true, "bare_ionisation_energy_eV": 5.11, "bare_electron_affinity_eV": 4.1}, "film": {"formula": "BiOF", "space_group": "P4/nmm", "lattice_lengths_A": [3.729, 3.729, 6.179], "face": "(001)", "cells_in_the_ending": 1, "outer_planes_before_relaxing": "F, Bi at 0.8 Å, O₂ at 2.1 Å", "on_the_relaxed_bare_face": "each element's outermost atom lies at a depth of 0.0 Å for F, 0.9 Å for Bi and 2.1 Å for O", "note": "The lattice lengths are the unstrained crystal's, and the bare levels the strained film's.", "hse06_gap_eV": 4.09, "r2scan_rvv10_gap_without_spin_orbit_coupling_eV": 3.78, "spin_orbit_coupling_included": true, "bare_ionisation_energy_eV": 7.51, "bare_electron_affinity_eV": 3.42}, "fit": "3 cells of BiOF(001) on 2 of SiGe(110), with [100] along [1-10], in 43.3 Å² and 106 atoms; the film is strained by +4.9% and −1.1% in the plane and −1.7% along its normal", "values": {"valence_offset_eV": -3.94, "conduction_offset_eV": -0.87, "work_of_separation_J_per_m2": 0.94, "shortest_distance_across_A": 1.68, "interface_dipole_eV": -1.51, "alignment": "staggered (type II), with the lower conduction edge in BiOF and the higher valence edge in SiGe"}, "standard_errors": {}, "definitions": {"valence_offset_eV": "The film's valence edge less the substrate's.", "conduction_offset_eV": "The film's conduction edge less the substrate's.", "work_of_separation_J_per_m2": "The energy to part the interface into two relaxed slabs, with the film still strained.", "shortest_distance_across_A": "The shortest distance between an atom of the substrate and one of the film.", "interface_dipole_eV": "How far joining raises the film's levels against the substrate's, from where a common vacuum level puts them."}, "search": ["the learned potential PET-MAD, with D3's dispersion, relaxed 32 placings, and has a work of separation of 0.99 J/m² for this one", "SiGe ends, before relaxing and in one cell of its face, in SiGe, SiGe at 2.0 Å", "BiOF ends, before relaxing and in one cell of its face, in F, Bi at 0.8 Å, O₂ at 2.1 Å", "the far face of SiGe, away from the interface, is capped with hydrogen, which the count of atoms includes"], "other_endings": [], "bonding": "shortest distance across 1.68 Å (F–Si, the film's atom first); contacts within 1.17 times their covalent radii and 0.7 Å of both atoms' shortest: F–Si 4.6 per nm² at 1.68–1.73 Å, Bi–Ge 2.3 per nm² at 2.98 Å", "structure": {"cell_A": [[3.911, 0.0, 0.0], [0.0, 11.061, 0.0], [0.0, 0.0, 56.0]], "symbols": "Ge Si Ge Si Ge Si Ge Si Ge Si Ge Si Ge Si Ge Si Ge Si Ge Si Ge Si Ge Si H H Ge Si Ge Si Ge Si Ge Si Ge Si Ge Si Ge Si Ge Si Ge Si Ge Si Ge Si Ge Si H H F Bi O O Bi F F Bi O O Bi F F Bi O O Bi F F Bi O O Bi F F Bi O O Bi F F Bi O O Bi F F Bi O O Bi F F Bi O O Bi F F Bi O O Bi F", "substrate_atoms": 52, "positions_from_the_learned_potential_A": [[1.96, 2.75, 8.54], [0.01, 1.4, 8.52], [0.01, 0.0, 10.46], [1.96, 4.15, 10.46], [1.96, 2.77, 12.41], [0.0, 1.38, 12.41], [0.0, 0.0, 14.37], [1.96, 4.15, 14.37], [1.96, 2.77, 16.32], [0.0, 1.38, 16.32], [0.0, 5.53, 18.28], [1.96, 4.15, 18.28], [1.96, 2.77, 20.23], [0.0, 1.38, 20.23], [0.0, 0.0, 22.19], [1.96, 4.15, 22.19], [1.96, 2.77, 24.14], [0.0, 1.38, 24.14], [3.91, 0.02, 26.12], [1.95, 4.14, 26.12], [1.95, 2.75, 28.08], [3.9, 1.37, 28.13], [3.91, 0.1, 30.16], [1.96, 4.29, 29.9], [1.96, 3.64, 7.29], [0.01, 0.52, 7.32], [1.96, 8.28, 8.54], [0.01, 6.93, 8.52], [0.01, 5.53, 10.46], [1.96, 9.68, 10.46], [1.96, 8.3, 12.41], [0.0, 6.91, 12.41], [0.0, 5.53, 14.37], [1.96, 9.68, 14.37], [1.96, 8.3, 16.32], [0.0, 6.91, 16.32], [0.0, 11.06, 18.28], [1.96, 9.68, 18.28], [1.96, 8.3, 20.23], [0.0, 6.91, 20.23], [0.0, 5.53, 22.19], [1.96, 9.68, 22.19], [1.96, 8.3, 24.14], [0.0, 6.91, 24.14], [3.91, 5.53, 26.11], [1.95, 9.69, 26.08], [1.95, 8.27, 27.98], [3.9, 6.89, 28.1], [0.0, 5.66, 30.13], [1.95, 9.83, 29.77], [1.96, 9.17, 7.29], [0.01, 6.05, 7.32], [3.58, 5.25, 48.71], [2.22, 3.4, 47.85], [2.04, 5.24, 46.51], [0.09, 3.4, 46.6], [0.21, 5.24, 45.29], [1.73, 3.39, 44.38], [3.91, 5.24, 42.58], [1.97, 3.4, 41.72], [1.97, 5.24, 40.42], [0.01, 3.4, 40.48], [0.01, 5.24, 39.17], [1.96, 3.4, 38.32], [0.13, 5.65, 36.57], [1.95, 3.27, 35.62], [1.97, 5.18, 34.57], [0.01, 3.36, 34.52], [3.89, 5.38, 33.16], [1.96, 3.37, 31.37], [3.58, 1.56, 48.71], [2.22, 10.77, 47.85], [2.04, 1.55, 46.51], [0.09, 10.77, 46.6], [0.21, 1.56, 45.29], [1.73, 10.77, 44.38], [3.91, 1.55, 42.58], [1.97, 10.77, 41.72], [1.97, 1.55, 40.42], [0.01, 10.77, 40.48], [0.01, 1.55, 39.17], [1.96, 10.77, 38.32], [0.17, 1.26, 36.37], [1.76, 10.77, 35.56], [1.97, 1.59, 34.06], [0.04, 10.82, 34.08], [0.01, 1.64, 32.94], [1.95, 8.82, 31.11], [3.58, 8.93, 48.71], [2.22, 7.09, 47.85], [2.04, 8.93, 46.51], [0.09, 7.08, 46.6], [0.21, 8.93, 45.29], [1.73, 7.08, 44.38], [3.91, 8.93, 42.58], [1.97, 7.09, 41.72], [1.97, 8.93, 40.42], [0.01, 7.09, 40.48], [0.01, 8.93, 39.17], [1.96, 7.08, 38.32], [0.23, 9.2, 36.34], [1.87, 7.05, 35.74], [1.96, 8.98, 34.19], [0.01, 7.14, 34.45], [3.9, 8.85, 33.06], [1.98, 6.71, 32.6]], "relaxed_positions_A": [[1.96, 2.75, 8.54], [0.01, 1.4, 8.52], [0.01, 0.0, 10.46], [1.96, 4.15, 10.46], [1.96, 2.77, 12.41], [0.0, 1.38, 12.41], [0.0, 0.0, 14.37], [1.96, 4.15, 14.37], [1.96, 2.77, 16.32], [0.0, 1.38, 16.32], [0.0, 5.53, 18.28], [1.96, 4.15, 18.28], [1.96, 2.77, 20.23], [0.0, 1.38, 20.23], [0.0, 0.0, 22.19], [1.96, 4.15, 22.19], [1.96, 2.77, 24.14], [0.0, 1.38, 24.14], [3.91, 0.03, 26.13], [1.95, 4.14, 26.11], [1.95, 2.77, 28.1], [3.91, 1.39, 28.13], [3.9, 0.06, 30.14], [1.96, 4.33, 29.9], [1.96, 3.64, 7.29], [0.01, 0.52, 7.32], [1.96, 8.28, 8.54], [0.01, 6.93, 8.52], [0.01, 5.53, 10.46], [1.96, 9.68, 10.46], [1.96, 8.3, 12.41], [0.0, 6.91, 12.41], [0.0, 5.53, 14.37], [1.96, 9.68, 14.37], [1.96, 8.3, 16.32], [0.0, 6.91, 16.32], [0.0, 11.06, 18.28], [1.96, 9.68, 18.28], [1.96, 8.3, 20.23], [0.0, 6.91, 20.23], [0.0, 5.53, 22.19], [1.96, 9.68, 22.19], [1.96, 8.3, 24.14], [0.0, 6.91, 24.14], [3.91, 5.52, 26.11], [1.96, 9.71, 26.07], [1.95, 8.28, 27.97], [3.91, 6.91, 28.06], [0.01, 5.71, 30.12], [1.95, 9.8, 29.78], [1.96, 9.17, 7.29], [0.01, 6.05, 7.32], [3.62, 5.31, 48.67], [2.26, 3.46, 47.8], [2.08, 5.3, 46.47], [0.12, 3.46, 46.56], [0.25, 5.3, 45.24], [1.77, 3.46, 44.34], [3.94, 5.3, 42.53], [2.01, 3.46, 41.67], [2.0, 5.3, 40.37], [0.05, 3.46, 40.43], [0.05, 5.3, 39.13], [1.99, 3.46, 38.27], [0.11, 5.7, 36.6], [1.97, 3.27, 35.58], [1.98, 5.16, 34.56], [0.02, 3.3, 34.54], [3.91, 5.38, 33.08], [1.96, 3.46, 31.4], [3.62, 1.62, 48.67], [2.26, 10.84, 47.8], [2.08, 1.62, 46.47], [0.12, 10.83, 46.56], [0.25, 1.62, 45.24], [1.77, 10.83, 44.34], [3.94, 1.61, 42.53], [2.01, 10.83, 41.67], [2.0, 1.62, 40.37], [0.05, 10.83, 40.43], [0.05, 1.62, 39.13], [1.99, 10.83, 38.27], [0.16, 1.2, 36.41], [1.79, 10.77, 35.49], [1.97, 1.55, 34.01], [0.04, 10.82, 34.05], [0.01, 1.62, 32.89], [1.95, 8.79, 31.12], [3.62, 9.0, 48.67], [2.26, 7.15, 47.8], [2.08, 8.99, 46.47], [0.12, 7.15, 46.56], [0.25, 8.99, 45.24], [1.77, 7.14, 44.34], [3.94, 8.99, 42.53], [2.01, 7.15, 41.67], [2.0, 8.99, 40.37], [0.05, 7.15, 40.43], [0.05, 8.99, 39.13], [1.99, 7.15, 38.27], [0.23, 9.18, 36.35], [1.9, 7.05, 35.66], [1.96, 8.97, 34.14], [0.02, 7.14, 34.38], [3.9, 8.85, 32.99], [1.98, 6.64, 32.56]], "largest_force_eV_per_A": 0.076}, "notes_on_the_results": {"warnings": ["Alone, the slab of SiGe has states deep in its gap, as a face that isn't fully reconstructed does. Its bare levels, the dipole and the work may therefore be far from a real surface's, and so may the line-up where the crystals hardly bond.", "The joined cell has rearranged, moving an atom of F in BiOF by 2.3 Å, and another search could end elsewhere.", "The crystals have begun to react or mix, and the values include that. These atoms have lost at least half of their shortest bonds to their own crystal, and are bonded to the other: 1 F of BiOF (from Bi to Si).", "In the joined cell, through much of the slab of BiOF, some distances between neighbours have changed by about 0.3 Å beyond any strain, so it may no longer have the structure that is named.", "The comparison with measurements had no search of the whole zone, and took every spin–orbit shift from r²SCAN, so it doesn't test how the edges of BiOF are found here."]}, "run_times": ["structure search with the learned potential PET-MAD and D3 (106 atoms): 203 s on 16 vCPUs (AMD EPYC).", "r²SCAN+rVV10 potentials and edges of a bulk crystal in our DFT code, 2 runs (2 to 6 atoms): 3 to 4 s each on 16 vCPUs (AMD EPYC).", "HSE06 band edges of a bulk crystal in our DFT code, 2 runs (2 to 6 atoms): 4 to 6 s each on 16 vCPUs (AMD EPYC).", "r²SCAN+rVV10 relaxation of a slab in our DFT code, 3 runs (52 to 106 atoms): 32 to 412 s each on 16 vCPUs (Intel Xeon).", "r²SCAN+rVV10 single point of a slab in our DFT code, 3 runs (52 to 106 atoms): 32 to 194 s each on 16 vCPUs (Intel Xeon).", "HSE06 band edges of SiGe, at listed points and over the zone, in our DFT code (2 atoms): 6 s on 16 vCPUs (AMD EPYC).", "HSE06 band edges of BiOF, at listed points and over the zone, in our DFT code (6 atoms): 12 s on 16 vCPUs (AMD EPYC).", "HSE06 band edges of BiOF over the zone, without and with spin–orbit coupling, each started from r²SCAN, in our DFT code (6 atoms): 38 s on 16 vCPUs (Intel Xeon)."]}